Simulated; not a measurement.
{"formula": "AcNpN3", "space_group": "R-3c", "property": "effective masses", "method": {"name": "r²SCAN without spin–orbit coupling or phonons, as the bare bands' conductivity masses, averaged over each edge's carriers at 300 K", "program": "The DFT code and BoltzTraP2 26.3.1", "known_error": "We have no test on magnets or on f bands, whose masses depend strongly on the functional."}, "notes": ["A carrier's mass is the harmonic mean over directions.", "The distance to the next band is the least at one k-point, among the states within 0.1 eV of the edge.", "The moments are held in their order, which a real crystal may have lost at 300 K. Another order, even of nearly the same energy, can halve or double a heavy mass.", "In reality an actinide's 5f bands are much changed by spin–orbit coupling and by correlation, which are left out, so the figures for any edge that is made of them are only a rough guide.", "Coordinates of k are in the reciprocal axes of the conventional cell.", "The remaining notes are on the crystal's structure and ground state.", "A partly filled 5f shell has several states in r²SCAN, and a calculation can end in one that is up to 0.1 eV per atom above the lowest, with another gap and another ranking of the magnetic orders.", "The ground state's moments on neptunium are the spins alone, without the orbital moments that spin–orbit coupling brings. The real moments on neptunium, and their order, may be quite different, or they may vanish.", "r²SCAN puts the filled 5f levels of neptunium too high and the empty ones too low, so the real gap may be much wider than r²SCAN's.", "With spin–orbit coupling a gap in r²SCAN is usually too narrow, so it needn't be nearer the real one than the gap without.", "r²SCAN can choose the wrong magnetic order, or give one to a crystal that really has none."], "caution": "Some of these results are doubtful; see the notes after them.", "values": {"electron_mass_mₑ": 0.89, "electron_masses_by_direction_mₑ": {"in the ab plane": 0.86, "along c": 0.96}, "electron_density_of_states_mass_mₑ": 0.97, "effective_density_of_conduction_states_at_300_K_per_cm3": 2.4e+19, "conduction_bottom_at": "Γ", "distance_to_the_next_conduction_band_of_its_spin_eV": 0.02, "hole_mass_mₑ": 1.0, "hole_masses_by_direction_mₑ": {"in the ab plane": 0.93, "along c": 1.2}, "hole_density_of_states_mass_mₑ": 1.7, "effective_density_of_valence_states_at_300_K_per_cm3": 5.3e+19, "valence_top_at": "Γ", "distance_to_the_next_valence_band_of_its_spin_eV": 0.0}, "structure": {"cell": {"a": 6.058, "c": 14.615}, "sites": [["Ac", "6a", 0, 0, 0.25], ["Np", "6b", 0, 0, 0], ["N", "18e", 0.4423, 0, 0.25]], "relaxed_in": "r²SCAN", "starting_structure": "a guess, made by putting other elements into another crystal's structure, and relaxing or resizing it with learned potentials"}, "ground_state": {"method": "r²SCAN", "program": "dft", "energy_above_hull_meV_per_atom": 0, "magnetic_order": "antiferromagnetic"}, "notes_on_the_results": {"notes": ["Spin–orbit coupling, which is left out, takes much of r²SCAN's gap, so the real masses may be far from these, and even several times lighter.", "Two bands of one spin meet at the valence top, to within 5 meV.", "HSE06 puts the valence top at zone-boundary point k = (0, 0.5, 1), so the holes' masses may differ from these."]}, "run_times": {"this_property": ["r²SCAN single point with band energies, 5 runs (10 atoms, 7×7×7 k-mesh, spin-polarised): from 21 s (bands at 60 k-points) to 31 s (bands at 320 k-points) on 16 vCPUs (AMD EPYC), summing to 2.3 min.", "BoltzTraP2, band interpolation and Boltzmann transport (10 atoms, 20 bands, 560 irreducible k-points): 14 s on 4 vCPUs (AMD EPYC).", "Together these used 38 vCPU-minutes."]}}